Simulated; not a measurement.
{"series": "On fluorinated monoclinic ZrO₂(-111), with 18.0 F per nm², one Zr atom takes one CO after another", "what_changes": "their number", "about": "These values are gathered from the members' own records, and the series may have further members that aren't given here. A pair of members is compared in the methods that have both. The methods disagree on it if two put it in opposite orders, each by more than any stated margin, and it's otherwise too close to tell if one is within that margin. Signs are counted likewise. A percentage is null where the mean size is within the margin. Agreement between methods doesn't show that they're right.", "quantities": [{"quantity": "the energy of the whole removal from this site, in eV", "methods_and_checks": ["A model of a step in thermal atomic layer etching. Materials and reagents are varied systematically, so this pair needn't be a known or workable etch. Each value is the energy of its equation's right side less the left, so a large positive one is a very unfavourable step. What isn't in square brackets is a gas. Each gas is the one written molecule, though some would condense or form dimers, as those of Al and Ga do strongly. Plane-wave PAW DFT, with no zero-point terms. Learned potentials proposed the structures, r²SCAN+rVV10 converged them, and any other method is a single point on those. RPBE has no dispersion term, so can put a state that dispersion binds, as it does a large adsorbed molecule, far too high. This sort of step hasn't been checked against measurements on surfaces. With two or more ligands on the atom, one search alone can miss a far lower form. "], "members": [{"member": "1", "note": "[surface] + CO → [vacancy] + ZrF₄(CO). It starts from a rebuilt surface, 0.85 eV below the prepared one in r²SCAN+rVV10, in which the Zr atom has already come out onto the surface, 6.4 Å from its site, and has 6 F as neighbours. An O and an F have also traded sites 8 Å from that atom, which gives 0.2 eV of that gain. The whole face can rebuild to a lower form. Its own record lists a doubt.", "r²SCAN+rVV10": 2.32, "HSE06-D3(BJ)": 2.17, "rev-vdW-DF2": 1.82, "RPBE": 0.79, "ωB97M-V": 2.41}, {"member": "2", "note": "[surface] + 2 CO → [vacancy] + ZrF₄(CO)₂. It starts from a rebuilt surface, 0.85 eV below the prepared one in r²SCAN+rVV10, in which the Zr atom has already come out onto the surface, 6.4 Å from its site, and has 6 F as neighbours. An O and an F have also traded sites 8 Å from that atom, which gives 0.2 eV of that gain. The whole face can rebuild to a lower form. Its own record lists a doubt.", "r²SCAN+rVV10": 2.04, "HSE06-D3(BJ)": 1.94, "rev-vdW-DF2": 1.61, "RPBE": 0.75, "ωB97M-V": 2.16}], "agreement": {"margin": 0.03, "all methods but RPBE": {"on_each_member's_sign": {"agree": 2, "disagree": 0}, "on_each_pair's_order": {"agree": 1, "disagree": 0}}, "all methods": {"on_each_member's_sign": {"agree": 2, "disagree": 0}, "on_each_pair's_order": {"agree": 1, "disagree": 0}}, "HSE06-D3(BJ) against r²SCAN+rVV10": {"on_each_member's_sign": {"agree": 2, "disagree": 0}, "on_each_pair's_order": {"agree": 1, "disagree": 0}, "mean_difference": -0.125, "mean_absolute_difference_as_percent_of_the_mean_size": 5.7, "mean_absolute_difference_in_changes_between_members_as_percent_of_their_mean_size": 17.9}, "rev-vdW-DF2 against r²SCAN+rVV10": {"on_each_member's_sign": {"agree": 2, "disagree": 0}, "on_each_pair's_order": {"agree": 1, "disagree": 0}, "mean_difference": -0.465, "mean_absolute_difference_as_percent_of_the_mean_size": 21.3, "mean_absolute_difference_in_changes_between_members_as_percent_of_their_mean_size": 25.0}, "ωB97M-V against r²SCAN+rVV10": {"on_each_member's_sign": {"agree": 2, "disagree": 0}, "on_each_pair's_order": {"agree": 1, "disagree": 0}, "mean_difference": 0.105, "mean_absolute_difference_as_percent_of_the_mean_size": 4.8, "mean_absolute_difference_in_changes_between_members_as_percent_of_their_mean_size": 10.7}, "RPBE against r²SCAN+rVV10": {"on_each_member's_sign": {"agree": 2, "disagree": 0}, "on_each_pair's_order": {"agree": 1, "disagree": 0}, "mean_difference": -1.41, "mean_absolute_difference_as_percent_of_the_mean_size": 64.7, "mean_absolute_difference_in_changes_between_members_as_percent_of_their_mean_size": 85.7}}}]}